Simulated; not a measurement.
{"film": "amorphous In–Ga oxide (In:Ga = 1:1)", "defect": "one added Cl", "series": "Added Cl atoms in amorphous In–Ga oxide (In:Ga = 1:1), from site to site", "method": "Plane-wave PAW DFT in our DFT code, at the one k-point (¼, ¼, ¼) and at the film's own fixed lattice. r²SCAN found the structures, with the middle of a smooth cutoff at 330 eV in the searches and then at 540 eV. HSE06, DD-PBE0 and HISS are single points at those structures, at 510 eV. DD-PBE0 has 1/ε∞ = 0.275 of exact exchange, by the film's calculated ε∞, and HISS is a double range-separated hybrid. An even number of electrons was relaxed without spin, and then tested for a lower magnetic state in r²SCAN, but not in the hybrids. \"HSE06, relaxed\" is no single point, but has each structure converged again in HSE06. At each charge DFT relaxed starting structures about the site. Where a first round of those gave a form of the wanted sort, with an even number of electrons, a learned potential proposed more. The lowest form of that sort was taken, which needn't be the lowest in the cell. Where hops were searched, it then settled, step by step, into any lower minimum that it reaches with its charge kept, either over less than 0.2 eV or, if that minimum is no hop away, by a way no higher than its lowest hop. The film wasn't annealed about it. Only the ion Cl⁻ was searched, between the film's atoms or in the place of an O that it pushes out. The first starts lay within about 3.5 Å of the chosen O, and were followed wherever they relaxed to. A hop moves the defect by over 1.5 Å, or changes which anions are bonded to each other. It keeps its charge all the way, and in r²SCAN has a barrier back of at least 0.15 eV. Ways on which the charge leaves for a band weren't aimed at, and don't count. A move of under 2.5 Å counts only if the ion both loses a metal and gains one. Changing places with an O was hardly searched. A hop may only cross the void that it's in, and leaving that can take several times as much, so the lowest doesn't show how mobile it is. A hop's barrier is r²SCAN's highest saddle over the start, with no zero-point energy or correction for images. Where it has several, those within 0.1 eV of that one were tested too, and some lower ones, as where its prefactor is large. Its rate adds the waiting time over any of them that lengthens the wait by a quarter or more in some method. An untested one may still be the slowest. A rate is along that one way, and counts no time in any minimum but the start. A hop's end may fall further. A single hop may be undone, so these aren't the activation energies of diffusion. Climbing-image nudged elastic bands (NEBs) ran towards the likeliest neighbouring minima. A saddle was sought at each hump, and any that converged was relaxed down both sides, until saddles, or NEBs with no hump, joined the two ends, or a few rounds had run. The lowest hops found are given, with each sort of end in turn. Rates are from harmonic transition-state theory with quantum modes and no thermal expansion, times Skodje and Truhlar's tunnelling factor for a parabolic barrier. A prefactor is one saddle's rate divided by exp(−barrier/kT), so it includes the zero-point energy, which the barrier leaves out. Every method's rate has r²SCAN's prefactor, in which any other mode within 15 cm⁻¹ of zero counts as 15. The modes are the whole cell's, at the lower cutoff. Structures and charges are r²SCAN's. A way that was still unjoined after a few rounds of NEBs was dropped, unless those put it under every joined hop, in which case more were run. In, Ga and Zn count as bonded to O, F or N within 2.65, 2.35 and 2.5 Å, and to Cl within 0.35 more. Two anions are bonded within 2.1 Å, or 2.3 with Cl. A metal's count of O leaves out an added O₂. Its bond to O is broken or made if it passes that length by 0.15 Å on both sides.", "film's_making": "The film is modelled by 8 cubic, periodic and stoichiometric cells of 180 atoms, with no surface and no hydrogen of their own. A learned potential cooled each from a melt, at 10 K/ps from 1,900 to 700 K, at no pressure. r²SCAN relaxed the cells to zero pressure, though a cube keeps a shear stress of about 1 GPa, and aged them: it put a vacancy (neutral, and +2) or a proton at each O, or a hydride beside each metal atom, relaxed, undid that and relaxed again, and kept any form that was over 0.04 eV lower with no O–O or metal–metal bond. A wider search can still find lower ones. A sputtered or ALD film isn't made so, and its structure may differ.", "known_errors": "At 14 sites of seven such defects in two compositions, r²SCAN's search was repeated with about twice the starts and paths. Two, of F and Cl in an O's place, found lower starts and hadn't ended. Of the others' 14 lowest barriers, eight stayed within 0.05 eV, and six fell, by 3 to 23%, so a lower hop is often missed. Converged again in cells four times as large, in r²SCAN at the lower cutoff, 13 barriers moved by 0.06 eV (root mean square; 4% of their mean), and one of them by about 20%. Another, which moves 26 atoms, didn't converge there. At the same structures, 94 r²SCAN barriers, none of them O₂'s, differed in VASP by 0.05 eV (root mean square; 4% of their mean), and the oxide ion's by 9%. Against the RPA at the same structures, 131 barriers of F, Cl, N₂ and the oxide ion differed by 8% in r²SCAN, 4% in HSE06, 5% in DD-PBE0 and 14% in HISS (root mean squares, over their mean of 1.3 eV). These defects' prefactors weren't tested, and nor was the harmonic approximation.", "lab_check": "We know of no measured barrier or rate that is surely this defect's, so these values are unchecked.", "cell": {"atoms": "In36 Ga36 O108", "side_Å": 13.16, "film's_density_g/cm³": 6.02}, "site": "cell 8, site 73, an O that was chosen at random, apart from its cell's others", "charges": [{"charge": "−1", "start": {"it_is": "a chloride ion", "its_anions": [{"atom": "Cl", "its_metals_(and_how_many_O_each_has)": "Ga at 2.24 Å (4 O), In at 2.49 Å (4 O)", "Bader_charge_e": -0.61}]}, "search": "21 relaxations at neighbouring places, 30 NEBs and 24 saddles, some of which may be the same", "hops": [{"hop": "Cl moves to another place", "its_move_Å": 1.89, "its_metals": {"kept": "Ga", "lost": "In", "gained": "Ga2"}, "saddles_on_the_way": 5, "film's_change": {"furthest_move": "O by 3.49 Å", "move_over_0.5_Å": "2 O, 1 Cl and 1 Ga", "bonds_broken": "2 In–O and 2 Ga–O", "bonds_made": "3 In–O"}, "saddle": {"its_unstable_mode_moves_most": "Cl", "its_anions": [{"atom": "Cl", "its_metals_(and_how_many_O_each_has)": "Ga at 2.38 Å (4 O)", "Bader_charge_e": -0.7}], "atoms_within_3.5_Å_of_the_moving_Cl_xyz": "Cl 0.00 0.00 0.00; Ga -0.63 1.30 1.89; O 2.63 -0.46 0.85; O -2.18 0.45 1.80; O -0.68 -0.30 -2.80; O 1.11 -2.24 -1.53; Ga 2.54 -1.08 -1.00; Ga 0.45 1.14 -2.71; O -0.78 2.84 0.76; Ga 1.74 -1.49 2.11; Ga 2.55 1.35 1.30; O 1.19 1.62 2.45; O 2.32 2.18 -0.30; O -1.88 -2.70 0.24; O 2.14 0.29 -2.55; O 0.22 2.78 -1.90; O -3.07 1.00 -1.03; O 0.36 -2.78 1.92; Ga -2.24 2.55 -0.37", "imaginary_wavenumber_cm⁻¹": 24}, "end": {"it_is": "a chloride ion", "its_anions": [{"atom": "Cl", "its_metals_(and_how_many_O_each_has)": "Ga at 2.48 Å (4 O), Ga at 2.53 Å (4 O), Ga at 2.66 Å (4 O)", "Bader_charge_e": -0.69}]}, "end_over_the_start_eV": {"r²SCAN": 0.39, "HSE06": 0.4, "DD-PBE0": 0.4, "HISS": 0.38, "HSE06, relaxed": 0.38}, "barrier_eV": {"r²SCAN": 1.17, "HSE06": 1.16, "DD-PBE0": 1.17, "HISS": 1.22}, "barrier's_range_across_methods": {"eV": 0.07, "percent_of_their_mean": 6}, "zero-point_change_eV": -0.02, "other_saddles_that_slow_it": [{"over_r²SCAN's_highest_eV": {"r²SCAN": -0.12, "HSE06": -0.08, "DD-PBE0": -0.06, "HISS": 0.0}, "imaginary_wavenumber_cm⁻¹": 101, "zero-point_change_eV": -0.03, "prefactor_THz": {"100 °C": 29.0, "250 °C": 28.0, "400 °C": 27.0}}, {"over_r²SCAN's_highest_eV": {"r²SCAN": -0.17, "HSE06": -0.07, "DD-PBE0": -0.06, "HISS": 0.04}, "imaginary_wavenumber_cm⁻¹": 101, "zero-point_change_eV": -0.05, "prefactor_THz": {"100 °C": 54.0, "250 °C": 47.0, "400 °C": 44.0}}, {"over_r²SCAN's_highest_eV": {"r²SCAN": -0.2, "HSE06": -0.11, "DD-PBE0": -0.11, "HISS": -0.03}, "imaginary_wavenumber_cm⁻¹": 86, "zero-point_change_eV": -0.04, "prefactor_THz": {"100 °C": 65.0, "250 °C": 57.0, "400 °C": 54.0}}], "rates": {"100 °C": {"prefactor_THz": 47.0, "log10_of_the_rate_per_second": {"r²SCAN": -2.2, "HSE06": -2.0, "DD-PBE0": -2.3, "HISS": -3.6}, "range_in_decades": 1.5}, "250 °C": {"prefactor_THz": 49.0, "log10_of_the_rate_per_second": {"r²SCAN": 2.3, "HSE06": 2.4, "DD-PBE0": 2.1, "HISS": 1.2}, "range_in_decades": 1.2}, "400 °C": {"prefactor_THz": 49.0, "log10_of_the_rate_per_second": {"r²SCAN": 4.8, "HSE06": 4.8, "DD-PBE0": 4.6, "HISS": 3.8}, "range_in_decades": 1.0}}, "notes": ["At the saddle, a run in relaxed HSE06 failed.", "Its rates count the other saddles given too, while the barrier and the prefactor beside them are those of r²SCAN's highest alone. A height over it is from single points at both saddles, as the search left them, with spin tested only at a narrow gap."]}, {"hop": "Cl moves to another place", "its_move_Å": 4.8, "its_metals": {"kept": "none", "lost": "InGa", "gained": "In2"}, "saddles_on_the_way": 6, "film's_change": {"furthest_move": "Cl by 4.80 Å", "move_over_0.5_Å": "1 Cl, 5 O and 1 Ga", "bonds_broken": "3 In–O and 3 Ga–O", "bonds_made": "1 In–O and 2 Ga–O"}, "saddle": {"its_unstable_mode_moves_most": "Cl", "its_anions": [{"atom": "Cl", "its_metals_(and_how_many_O_each_has)": "Ga at 2.31 Å (3 O), In at 2.49 Å (5 O), In at 2.90 Å (5 O)", "Bader_charge_e": -0.68}], "atoms_within_3.5_Å_of_the_moving_Cl_xyz": "Cl 0.00 0.00 0.00; Ga 0.40 -1.07 -2.01; In 0.18 0.39 2.45; O -0.48 2.20 1.45; O -2.36 -0.28 -1.26; O 2.00 -1.45 -1.09; In -2.74 -0.51 0.78; O 0.03 0.49 -2.87; Ga 1.84 -2.21 0.63; O 1.13 -1.61 2.23; In 0.62 2.72 -1.39; O -1.64 -0.68 2.56; O -1.39 2.54 -1.47; O 2.38 0.72 2.25; Ga -2.01 2.79 0.39; O -0.78 -2.44 -2.32", "imaginary_wavenumber_cm⁻¹": 64}, "end": {"it_is": "a chloride ion", "its_anions": [{"atom": "Cl", "its_metals_(and_how_many_O_each_has)": "In at 2.55 Å (5 O), In at 2.60 Å (5 O)", "Bader_charge_e": -0.68}]}, "end_over_the_start_eV": {"r²SCAN": 0.81, "HSE06": 0.78, "DD-PBE0": 0.79, "HISS": 0.78, "HSE06, relaxed": 0.76}, "barrier_eV": {"r²SCAN": 1.59, "HSE06": 1.59, "DD-PBE0": 1.6, "HISS": 1.63, "HSE06, relaxed": 1.58}, "barrier's_range_across_methods": {"eV": 0.05, "percent_of_their_mean": 3}, "zero-point_change_eV": -0.02, "rates": {"100 °C": {"prefactor_THz": 38.0, "log10_of_the_rate_per_second": {"r²SCAN": -7.9, "HSE06": -7.9, "DD-PBE0": -8.0, "HISS": -8.5, "HSE06, relaxed": -7.7}, "range_in_decades": 0.7}, "250 °C": {"prefactor_THz": 37.0, "log10_of_the_rate_per_second": {"r²SCAN": -1.8, "HSE06": -1.8, "DD-PBE0": -1.9, "HISS": -2.2, "HSE06, relaxed": -1.6}, "range_in_decades": 0.5}, "400 °C": {"prefactor_THz": 37.0, "log10_of_the_rate_per_second": {"r²SCAN": 1.7, "HSE06": 1.7, "DD-PBE0": 1.6, "HISS": 1.3, "HSE06, relaxed": 1.7}, "range_in_decades": 0.4}}}], "barriers_of_the_other_hops_that_were_found,_in_r²SCAN_at_the_lower_cutoff_eV": [2.56, 2.87, 2.88, 2.94]}], "note_on_the_runs": "A run of rough relaxations has up to four, with the time of all and the steps of the longest.", "run_times": ["rough r²SCAN relaxations of a search, in our DFT code, 6 runs (181 atoms): 257 to 2,035 s each on 4 vCPUs (AMD EPYC, Intel Xeon).", "rough r²SCAN bands, with their saddles and descents, in our DFT code, 30 runs (181 atoms): 402 to 7,476 s each on 4 vCPUs (AMD EPYC, Intel Xeon).", "r²SCAN saddle search and single point, in our DFT code, 2 runs (181 atoms): 235 to 271 s each on 8 vCPUs (AMD EPYC).", "single points in HSE06, DD-PBE0, HISS, with the search for lower states, in our DFT code, 3 runs (181 atoms): 44 to 69 s each on one H100.", "r²SCAN relaxation and single point, in our DFT code, 2 runs (181 atoms): 172 to 450 s each on 8 vCPUs (AMD EPYC, Intel Xeon).", "HSE06 relaxation and single point, in our DFT code (181 atoms): 23 s on one H100.", "the whole cell's rough r²SCAN force constants, by finite differences, in our DFT code (181 atoms): 12,315 s on 4 vCPUs (AMD EPYC).", "the whole cell's rough r²SCAN force constants, by finite differences, in our DFT code, 5 runs (181 atoms): 200 to 223 s each on one H100.", "HSE06 saddle search and single point, in our DFT code (181 atoms): 37 s on one H100.", "single points in HSE06, DD-PBE0, HISS, with the search for lower states, in our DFT code (181 atoms): 3,425 s on 16 vCPUs (Intel Xeon).", "HSE06 relaxation and single point, in our DFT code (181 atoms): 604 s on 16 vCPUs (Intel Xeon).", "single points in r²SCAN, HSE06, DD-PBE0, HISS, with the search for lower states, in our DFT code, 4 runs (181 atoms): 44 to 75 s each on one H100."]}